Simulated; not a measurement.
{"formula": "BaAu2F12", "space_group": "P-4m2", "property": "effective masses", "method": {"name": "r²SCAN+rVV10 without spin–orbit coupling or phonons, as the bare bands' conductivity masses, averaged over each edge's carriers at 300 K", "program": "The DFT code and BoltzTraP2 26.3.1"}, "notes": ["A carrier's mass is the harmonic mean over directions.", "The distance to the next band is the least at one k-point, among the states within 0.1 eV of the edge.", "Spin–orbit coupling on its heavy atoms can change the masses markedly.", "The remaining notes are on the crystal's structure and ground state.", "In our tests on compounds of Rh, Ir, Pd, Pt or Au with oxygen or a halogen, the gap in r²SCAN+rVV10 was typically 30 to 50% narrower than HSE06's, which may itself be too wide."], "caution": "Some of these results are doubtful; see the notes after them.", "values": {"electron_mass_mₑ": 1.6, "electron_masses_by_direction_mₑ": {"in the ab plane": 2.5, "along c": 0.94}, "electron_density_of_states_mass_mₑ": 2.6, "effective_density_of_conduction_states_at_300_K_per_cm3": 1.1e+20, "conduction_bottom_at": "Γ", "distance_to_the_next_conduction_band_eV": 0.0, "hole_mass_mₑ": 3.9, "hole_masses_by_direction_mₑ": {"in the ab plane": 3.4, "along c": 5.3}, "hole_density_of_states_mass_mₑ": 11, "effective_density_of_valence_states_at_300_K_per_cm3": 9.6e+20, "valence_top_at": "M", "distance_to_the_next_valence_band_eV": 0.0}, "structure": {"cell": {"a": 6.223, "c": 6.505}, "sites": [["Ba", "1a", 0, 0, 0], ["Au", "2g", 0, 0.5, 0.2818], ["F", "2g", 0, 0.5, 0.5722], ["F", "2g", 0, 0.5, 0.9858], ["F", "8l", 0.2075, 0.2735, 0.2735]], "relaxed_in": "r²SCAN+rVV10", "starting_structure": "a guess, made by putting other elements into another crystal's structure, and relaxing or resizing it with learned potentials"}, "ground_state": {"method": "r²SCAN+rVV10", "program": "dft", "energy_above_hull_meV_per_atom": 20, "magnetic_order": "none"}, "notes_on_the_results": {"notes": ["The valence band comes within 0.02 eV of its top at Γ too.", "With spin–orbit coupling the conduction bottom is at M, so the electrons' masses may differ from these.", "The remaining notes are on the crystal's structure and ground state.", "The crystal lies 20 meV per atom above another structure of this formula, one built by analogy with a form of BaSb₂F₁₂, in space group P1."], "on_the_method": {"known_error": "We have no test on bands as narrow as its holes', whose masses depend strongly on the functional, and whose real carriers often hop as small polarons."}}, "run_times": {"this_property": ["r²SCAN+rVV10 single point with band energies, 2 runs (15 atoms, 36 k-points): 22 s (bands at 30 k-points) and 23 s (bands at 26 k-points) on 4 vCPUs (AMD EPYC).", "r²SCAN+rVV10 single point with band energies, 4 runs (15 atoms, 36 k-points): from 14 s (bands at 159 k-points) to 58 s (bands at 320 k-points) on 16 vCPUs, summing to 2.0 min.", "BoltzTraP2, band interpolation and Boltzmann transport (15 atoms, 8 bands, 443 irreducible k-points): 11 s on 4 vCPUs (Intel Xeon).", "Together these used 35 vCPU-minutes."]}}